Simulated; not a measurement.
{"series": "Wet etching by OH⁻, with 3 further water molecules: M(OH)₂–M′ in a ten-atom cage, as on a (100) face", "what_changes": "the elements", "about": "These values are gathered from the members' own records, and the series may have further members that aren't given here. A pair of members is compared in the methods that have both. The methods disagree on it if two put it in opposite orders, each by more than any stated margin, and it's otherwise too close to tell if one is within that margin. Signs are counted likewise. A percentage is null where the mean size is within the margin. Agreement between methods doesn't show that they're right.", "quantities": [{"quantity": "the free-energy barrier at 25 °C, in kJ/mol, as the largest rise from the separate reactants, their complex or an intermediate", "methods_and_checks": ["Each cluster is a free molecule, whose name gives the bond that breaks after a dash, or as atoms 1 and 2 of its SMILES, and one step's rate isn't a film's etch rate. The functionals' values are def2-TZVPD single points by PySCF 2.15.1, in SMD water unless another continuum is named, on B3LYP-D4's structures, which a learned potential proposed, and with B3LYP-D4's vibrations. Any CCSD(T) is Psi4 1.11's DLPNO, with MP2's correction to the basis limit and ωB97M-V's solvation. The separate reactants are the cluster alone, and the etchant with its waters, each at 1 mol/L but for water, which is pure. Every method's barrier is along the path whose top is the lowest found by ωB97M-V, though it may start from a minimum beside that path, and every method's highest free energy is on that same path, which needn't be the lowest by the other methods. These calculations missed their check against measurements. ωB97M-V's barriers are 13 kJ/mol (17%) off on average for molecules in water, and order 49 of 53 clearly different pairs rightly, but its differences are about as far off as the measured ones are large. Against films' etch rates it's 27 kJ/mol (30%) off for Si, Ge and their compounds, and 44 (54%) too low for metals' oxides. It orders only 24 of 35 clear pairs of films rightly, and wrongly makes nitride faster than silica in dilute HF, and Ge slower than Si in H₂O₂.", "Water's own path also runs in such a bath, so a barrier above water's doesn't mean that this etchant slows the step."], "members": [{"member": "Si(OH)₂–Si on an edge of a ten-atom cage cut from silicon and capped with H, as on a (100) face", "note": "Associative.", "ωB97M-V": 61.1, "PBE0-D3(BJ)": 67.0, "r²SCAN-D4": 62.6, "LC-ωPBE-D3(BJ)": 65.7, "ωB97M-V in C-PCM": 53.9}, {"member": "Si(OH)₂–Ge on an edge of a ten-atom cage cut from silicon and capped with H, as on a (100) face, with Si elsewhere", "note": "Associative.", "ωB97M-V": 60.4, "PBE0-D3(BJ)": 66.6, "r²SCAN-D4": 60.8, "LC-ωPBE-D3(BJ)": 66.3, "ωB97M-V in C-PCM": 53.6}, {"member": "Ge(OH)₂–Si on an edge of a ten-atom cage cut from silicon and capped with H, as on a (100) face, with Si elsewhere", "note": "Associative.", "ωB97M-V": 66.3, "PBE0-D3(BJ)": 69.7, "r²SCAN-D4": 57.6, "LC-ωPBE-D3(BJ)": 83.1, "ωB97M-V in C-PCM": 60.5}, {"member": "Ge(OH)₂–Ge on an edge of a ten-atom cage cut from germanium and capped with H, as on a (100) face", "note": "Associative.", "ωB97M-V": 76.0, "PBE0-D3(BJ)": 74.1, "r²SCAN-D4": 60.7, "LC-ωPBE-D3(BJ)": 89.0, "ωB97M-V in C-PCM": 65.8}], "agreement": {"margin": 4.0, "all methods": {"on_each_member's_sign": {"agree": 4, "disagree": 0}, "on_each_pair's_order": {"agree": 0, "disagree": 1, "too_close_to_tell": 5}}, "PBE0-D3(BJ) against ωB97M-V": {"on_each_member's_sign": {"agree": 4, "disagree": 0}, "on_each_pair's_order": {"agree": 3, "disagree": 0, "too_close_to_tell": 3}, "mean_difference": 3.4, "mean_absolute_difference_as_percent_of_the_mean_size": 6.6, "mean_absolute_difference_in_changes_between_members_as_percent_of_their_mean_size": 51.5}, "r²SCAN-D4 against ωB97M-V": {"on_each_member's_sign": {"agree": 4, "disagree": 0}, "on_each_pair's_order": {"agree": 0, "disagree": 1, "too_close_to_tell": 5}, "mean_difference": -5.52, "mean_absolute_difference_as_percent_of_the_mean_size": 9.8, "mean_absolute_difference_in_changes_between_members_as_percent_of_their_mean_size": 114.4}, "LC-ωPBE-D3(BJ) against ωB97M-V": {"on_each_member's_sign": {"agree": 4, "disagree": 0}, "on_each_pair's_order": {"agree": 5, "disagree": 0, "too_close_to_tell": 1}, "mean_difference": 10.1, "mean_absolute_difference_as_percent_of_the_mean_size": 15.3, "mean_absolute_difference_in_changes_between_members_as_percent_of_their_mean_size": 84.0}, "ωB97M-V in C-PCM against ωB97M-V": {"on_each_member's_sign": {"agree": 4, "disagree": 0}, "on_each_pair's_order": {"agree": 5, "disagree": 0, "too_close_to_tell": 1}, "mean_difference": -7.5, "mean_absolute_difference_as_percent_of_the_mean_size": 11.4, "mean_absolute_difference_in_changes_between_members_as_percent_of_their_mean_size": 26.2}}}, {"quantity": "the path's highest free energy above the separate reactants at 25 °C, in kJ/mol", "methods_and_checks": ["Each cluster is a free molecule, whose name gives the bond that breaks after a dash, or as atoms 1 and 2 of its SMILES, and one step's rate isn't a film's etch rate. The functionals' values are def2-TZVPD single points by PySCF 2.15.1, in SMD water unless another continuum is named, on B3LYP-D4's structures, which a learned potential proposed, and with B3LYP-D4's vibrations. Any CCSD(T) is Psi4 1.11's DLPNO, with MP2's correction to the basis limit and ωB97M-V's solvation. The separate reactants are the cluster alone, and the etchant with its waters, each at 1 mol/L but for water, which is pure. Every method's barrier is along the path whose top is the lowest found by ωB97M-V, though it may start from a minimum beside that path, and every method's highest free energy is on that same path, which needn't be the lowest by the other methods. These calculations missed their check against measurements. ωB97M-V's barriers are 13 kJ/mol (17%) off on average for molecules in water, and order 49 of 53 clearly different pairs rightly, but its differences are about as far off as the measured ones are large. Against films' etch rates it's 27 kJ/mol (30%) off for Si, Ge and their compounds, and 44 (54%) too low for metals' oxides. It orders only 24 of 35 clear pairs of films rightly, and wrongly makes nitride faster than silica in dilute HF, and Ge slower than Si in H₂O₂.", "Water's own path also runs in such a bath, so a barrier above water's doesn't mean that this etchant slows the step."], "members": [{"member": "Si(OH)₂–Si on an edge of a ten-atom cage cut from silicon and capped with H, as on a (100) face", "ωB97M-V": 37.4, "PBE0-D3(BJ)": 41.7, "r²SCAN-D4": 33.2, "LC-ωPBE-D3(BJ)": 47.6, "ωB97M-V in C-PCM": 29.6}, {"member": "Si(OH)₂–Ge on an edge of a ten-atom cage cut from silicon and capped with H, as on a (100) face, with Si elsewhere", "ωB97M-V": 35.2, "PBE0-D3(BJ)": 39.5, "r²SCAN-D4": 30.2, "LC-ωPBE-D3(BJ)": 45.9, "ωB97M-V in C-PCM": 26.0}, {"member": "Ge(OH)₂–Si on an edge of a ten-atom cage cut from silicon and capped with H, as on a (100) face, with Si elsewhere", "ωB97M-V": 66.3, "PBE0-D3(BJ)": 67.1, "r²SCAN-D4": 51.0, "LC-ωPBE-D3(BJ)": 83.1, "ωB97M-V in C-PCM": 59.2}, {"member": "Ge(OH)₂–Ge on an edge of a ten-atom cage cut from germanium and capped with H, as on a (100) face", "ωB97M-V": 76.0, "PBE0-D3(BJ)": 74.1, "r²SCAN-D4": 58.5, "LC-ωPBE-D3(BJ)": 89.0, "ωB97M-V in C-PCM": 65.8}], "agreement": {"margin": 4.0, "all methods": {"on_each_member's_sign": {"agree": 4, "disagree": 0}, "on_each_pair's_order": {"agree": 5, "disagree": 0, "too_close_to_tell": 1}}, "PBE0-D3(BJ) against ωB97M-V": {"on_each_member's_sign": {"agree": 4, "disagree": 0}, "on_each_pair's_order": {"agree": 5, "disagree": 0, "too_close_to_tell": 1}, "mean_difference": 1.87, "mean_absolute_difference_as_percent_of_the_mean_size": 5.3, "mean_absolute_difference_in_changes_between_members_as_percent_of_their_mean_size": 14.6}, "r²SCAN-D4 against ωB97M-V": {"on_each_member's_sign": {"agree": 4, "disagree": 0}, "on_each_pair's_order": {"agree": 5, "disagree": 0, "too_close_to_tell": 1}, "mean_difference": -10.5, "mean_absolute_difference_as_percent_of_the_mean_size": 19.5, "mean_absolute_difference_in_changes_between_members_as_percent_of_their_mean_size": 33.2}, "LC-ωPBE-D3(BJ) against ωB97M-V": {"on_each_member's_sign": {"agree": 4, "disagree": 0}, "on_each_pair's_order": {"agree": 5, "disagree": 0, "too_close_to_tell": 1}, "mean_difference": 12.7, "mean_absolute_difference_as_percent_of_the_mean_size": 23.6, "mean_absolute_difference_in_changes_between_members_as_percent_of_their_mean_size": 14.6}, "ωB97M-V in C-PCM against ωB97M-V": {"on_each_member's_sign": {"agree": 4, "disagree": 0}, "on_each_pair's_order": {"agree": 5, "disagree": 0, "too_close_to_tell": 1}, "mean_difference": -8.57, "mean_absolute_difference_as_percent_of_the_mean_size": 16.0, "mean_absolute_difference_in_changes_between_members_as_percent_of_their_mean_size": 7.1}}}]}